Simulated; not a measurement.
{"material": "P6₃/mmc Ti₂GaC(10-10) on P-4m2 InGaSb₂(100) [zincblende (110)]", "family": "metals on semiconductors and insulators", "design": {"substrate": "InGaSb2", "film": "Ti2GaC", "fit": 1}, "method": "One abrupt interface between two stoichiometric slabs in vacuum, at 0 K, with the film strained to the substrate. Indices are on the axes of each space group's standard setting. Each crystal was relaxed beforehand in r²SCAN+rVV10 in VASP. The learned potential PET-MAD ranked its faces and endings, and with D3 chose the arrangement, and but for magnetic metals and some other magnets set the film's thinning and inner displacements and each slab's far face, which DFT holds as they are. r²SCAN+rVV10 in our DFT code (PAW, 480 eV, dipole correction) relaxed up to 6 Å on each side of the interface, and the same atoms of each slab alone, for up to three pairs of endings. The values are those of the pair with the highest work of separation less the cost of its two cuts, which is the potential's less what the bare slabs gain in DFT. Band edges are those of the unstrained bulk crystals in HSE06, plus any spin–orbit shift from r²SCAN in VASP, lined up by the atoms' potentials in each slab's middle, and followed to the interface along any field there.", "check_against_measurements": {"summary": "The barriers were compared with published measurements on 249 pairs, whatever face was measured and with a pair's two barriers related by its measured gap, and were 0.45 eV off for electrons and 0.53 for holes (root mean square), with the largest misses on wide gaps. Their differences between two substrates under one metal beat predicting none, though for electrons only narrowly without the gaps of over 5 eV, but those between two metals on one substrate didn't: they were 0.44 eV off against 0.38, though 70% of those measured at 0.2 eV or more had the right sign. The works were compared with those of 62 pairs, mostly from liquid drops on ceramics or glass and then raised by 28% (the median by which the solid metals' calculated surface energies exceed their liquids' measured surface tensions), and were 0.76 J/m² too high on average, most of all on nitrides, SiC and diamond, and their differences were worse than predicting none (1.04 against 0.54 J/m²). The dipole is unchecked. Where two metals' barriers were calculated to differ by 0.65 eV or more, the measured difference was typically a third of that, so a ranking of metals is the calculation's, and may not hold in real contacts. The 25 electron barriers that were calculated at 0.6 eV or less, with 1.5 eV or more for holes, were 0.5 eV too low on average. About a fifth of the library was added after this comparison: most of its magnets, ordered alloys and semimetals, every crystal of over 24 atoms, and those with Pr, Nd or a noble gas. Eleven electron barriers with those metals, seven of them Cr's, were then 0.77 eV off, or 0.43 without Cr on BN, which was 2.2 eV too low. Three more were stopped unfinished.", "properties": {"electron barrier": {"bar": "missed, with an error in a change of substrate of 0.63 eV, against a bar of 0.40 and 1.31 for predicting no change", "least_change_taken_as_resolved": "0.65 eV"}, "hole barrier": {"bar": "missed, with an error in a change of substrate of 0.80 eV, against a bar of 0.40 and 1.71 for predicting no change", "least_change_taken_as_resolved": "0.8 eV"}}, "failed": {"a barrier's change between two metals on one substrate": "an error of 0.44 eV, against a bar of 0.40 and 0.38 for predicting no change", "work of separation": "an error in a change of 1.04 J/m², against a bar of 0.45 and 0.54 for predicting no change"}}, "known_limit": "Against measurements of liquid metals on crystals with a gap, this method's works of separation did worse than predicting no change. They are those of ideal, clean faces, and can be many times the measured ones, above all on diamond, SiC and nitrides.", "warnings": ["Under this face, InGaSb₂'s ordered cell has planes with unlike shares of In and Ga, where a random alloy's are alike. So its bare levels and the values belong to this ordering and ending, and needn't be the alloy's.", "InGaSb₂ is a small ordered cell, which stands for a crystal whose mixed atoms are usually disordered. Its gap and band edges may differ from a random one's by a few tenths of an eV.", "Nothing tests how far the two crystals would react in time, or whether this interface could be grown. Other faces, endings or oxygen contents can give very different values."], "caution": "Some of these results are doubtful; see the notes after them.", "substrate": {"formula": "InGaSb2", "space_group": "P-4m2", "lattice_lengths_A": [4.445, 4.445, 6.388], "face": "(100)", "cells_in_the_ending": 1, "outer_planes_before_relaxing": "InSb, GaSb at 2.2 Å", "on_the_relaxed_bare_face": "each element's outermost atom lies at a depth of 0.0 Å for Sb, 0.7 Å for In and 2.4 Å for Ga", "hse06_gap_eV": 0.11, "r2scan_rvv10_gap_without_spin_orbit_coupling_eV": 0.06, "spin_orbit_coupling_included": true, "bare_ionisation_energy_eV": 4.44, "bare_electron_affinity_eV": 4.32}, "film": {"formula": "Ti2GaC", "space_group": "P6_3/mmc", "lattice_lengths_A": [3.064, 3.064, 13.316], "face": "(10-10)", "cells_in_the_ending": 1, "outer_planes_before_relaxing": "Ga, Ti₂ at 0.9 Å, C₂ at 1.8 Å, Ti₂Ga at 2.7 Å", "on_the_relaxed_bare_face": "each element's outermost atom lies at a depth of 0.0 Å for Ga, 0.5 Å for Ti and 1.1 Å for C", "note": "The lattice lengths are the unstrained crystal's, and the bare levels the strained film's.", "bare_work_function_eV": 3.89}, "fit": "2 cells of Ti₂GaC(10-10) on 3 of InGaSb₂(100), with [1-210] along [001], in 85.2 Å² and 140 atoms; the film is strained by +4.2% and +0.1% in the plane and −1.0% along its normal", "values": {"electron_barrier_eV": -0.21, "hole_barrier_eV": 0.32, "work_of_separation_J_per_m2": 1.22, "shortest_distance_across_A": 2.38, "interface_dipole_eV": -0.22}, "standard_errors": {"electron_barrier_eV": 0.21, "hole_barrier_eV": 0.21, "interface_dipole_eV": 0.21}, "definitions": {"electron_barrier_eV": "The substrate's conduction edge less the Fermi level.", "hole_barrier_eV": "The Fermi level less the substrate's valence edge.", "work_of_separation_J_per_m2": "The energy to part the interface into two relaxed slabs, with the film still strained.", "shortest_distance_across_A": "The shortest distance between an atom of the substrate and one of the film.", "interface_dipole_eV": "How far joining raises the film's levels against the substrate's, from where a common vacuum level puts them.", "standard_errors": "Rough allowances for tied endings, a field in a slab, charge in r²SCAN's bands or a semimetal's gap on the k-mesh. They aren't statistical, and leave out the method's own error."}, "search": ["the learned potential PET-MAD, with D3's dispersion, relaxed 32 placings of 2 pairs of endings, and has a work of separation of 1.27 J/m² for this one", "InGaSb₂ ends, before relaxing and in one cell of its face, in InSb, GaSb at 2.2 Å", "Ti₂GaC ends, before relaxing and in one cell of its face, in Ga, Ti₂ at 0.9 Å, C₂ at 1.8 Å, Ti₂Ga at 2.7 Å", "InGaSb₂'s indices are on its ordered cell's axes, and its (100) is the (110) face of its parent zincblende"], "other_endings": ["in the same DFT with InGaSb₂ ending in GaSb, InSb at 2.2 Å, which ranks 0.06 J/m² behind: electron barrier −0.24 eV, hole barrier 0.35 eV, dipole −0.34 eV and work of separation 1.16 J/m², with a bare ionisation energy of 4.58 eV for InGaSb₂ and C–Ga nearest across (its joined cell's furthest atom, of Ga, moved 1.44 Å; less sure, for charge in r²SCAN's own bands, a negative barrier and a rearranged joined cell)"], "bonding": "shortest distance across 2.38 Å (C–In, the film's atom first); contacts within 1.17 times their covalent radii and 0.7 Å of both atoms' shortest: C–In 2.3 per nm² at 2.38 Å, Ti–Sb 4.7 per nm² at 2.66–2.95 Å, Ga–In 1.2 per nm² at 2.72 Å, Ti–In 4.7 per nm² at 2.99–3.06 Å", "structure": {"cell_A": [[0.0, 6.388, 0.0], [-13.334, 0.0, 0.0], [0.0, 0.0, 48.0]], "symbols": "Ga Sb In Sb Ga Sb In Sb Ga Sb In Sb Ga Sb In Sb Ga Sb In Sb Ga Sb In Sb Ga Sb In Sb Ga Sb In Sb Ga Sb In Sb Ga Sb In Sb Ga Sb In Sb Ga Sb In Sb Ga Sb In Sb Ga Sb In Sb Ga Sb In Sb Ga Ti Ti C C Ti Ti Ga Ti Ti Ga C C Ti Ti Ga Ti Ti Ga C C Ti Ti Ga Ti Ti Ga C C Ti Ti Ga Ti Ti Ga C C Ti Ti Ga Ga Ti Ti C C Ti Ti Ga Ti Ti Ga C C Ti Ti Ga Ti Ti Ga C C Ti Ti Ga Ti Ti Ga C C Ti Ti Ga Ti Ti Ga C C Ti Ti Ga", "substrate_atoms": 60, "positions_from_the_learned_potential_A": [[-6.67, 2.76, 7.5], [-8.89, 1.56, 6.63], [-8.89, 0.08, 9.07], [-6.67, 4.74, 9.23], [-6.67, 3.19, 11.4], [-8.89, 1.71, 11.4], [-8.89, 0.0, 13.62], [-6.67, 4.68, 13.62], [-6.67, 3.19, 15.84], [-8.89, 1.71, 15.84], [-8.89, 0.0, 18.06], [-6.67, 4.68, 18.06], [-6.67, 3.19, 20.28], [-8.89, 1.71, 20.28], [-8.89, 6.31, 22.44], [-6.57, 4.76, 22.38], [-6.61, 3.06, 24.36], [-8.89, 1.71, 24.58], [-8.9, 6.27, 26.67], [-6.58, 4.59, 26.46], [-2.23, 2.76, 7.5], [-4.45, 1.56, 6.63], [-4.44, 0.08, 9.07], [-2.22, 4.74, 9.23], [-2.22, 3.19, 11.4], [-4.44, 1.71, 11.4], [-4.44, 0.0, 13.62], [-2.22, 4.68, 13.62], [-2.22, 3.19, 15.84], [-4.44, 1.71, 15.84], [-4.44, 0.0, 18.06], [-2.22, 4.68, 18.06], [-2.22, 3.19, 20.28], [-4.44, 1.71, 20.28], [-4.32, 0.09, 22.6], [-2.23, 4.62, 22.65], [-2.22, 3.54, 25.18], [-4.33, 1.81, 24.93], [-4.47, 0.17, 27.26], [-2.23, 4.83, 27.78], [-11.11, 2.76, 7.5], [-0.0, 1.56, 6.63], [-13.33, 0.08, 9.07], [-11.11, 4.74, 9.23], [-11.11, 3.19, 11.4], [0.0, 1.71, 11.4], [0.0, 0.0, 13.62], [-11.11, 4.68, 13.62], [-11.11, 3.19, 15.84], [0.0, 1.71, 15.84], [0.0, 0.0, 18.06], [-11.11, 4.68, 18.06], [-11.11, 3.19, 20.28], [0.0, 1.71, 20.28], [-0.13, 0.09, 22.6], [-11.21, 4.76, 22.38], [-11.17, 3.06, 24.36], [-0.12, 1.8, 24.92], [-0.0, 0.18, 27.27], [-11.24, 4.6, 26.45], [-2.24, 0.91, 41.37], [-4.39, 2.5, 40.68], [-0.07, 2.51, 40.68], [-12.21, 0.91, 40.04], [-5.59, 0.91, 40.04], [-6.7, 2.5, 39.1], [-11.1, 2.5, 39.09], [-2.23, 2.5, 38.95], [-4.43, 0.91, 38.21], [-0.04, 0.91, 38.21], [-8.9, 0.91, 38.25], [-12.22, 2.5, 37.36], [-5.58, 2.5, 37.36], [-6.71, 4.1, 36.48], [-11.1, 4.1, 36.48], [-2.23, 4.1, 36.47], [-4.43, 2.5, 35.61], [-0.04, 2.5, 35.61], [-8.9, 2.51, 35.64], [-12.24, 0.91, 34.74], [-5.57, 0.9, 34.74], [-6.71, 2.5, 33.87], [-11.1, 2.51, 33.87], [-2.23, 2.51, 33.85], [-4.43, 0.9, 32.99], [-0.04, 0.9, 32.99], [-8.9, 0.78, 33.24], [-12.27, 2.5, 32.11], [-5.53, 2.49, 32.12], [-6.69, 4.09, 31.29], [-11.11, 4.09, 31.29], [-2.23, 4.06, 31.32], [-4.41, 2.51, 30.37], [-0.06, 2.51, 30.37], [-8.9, 2.51, 31.42], [-12.34, 0.91, 29.35], [-5.46, 0.91, 29.34], [-6.56, 2.59, 28.62], [-11.24, 2.59, 28.62], [-8.9, 1.2, 29.05], [-2.24, 4.1, 41.37], [-4.39, 5.7, 40.68], [-0.07, 5.7, 40.68], [-12.21, 4.1, 40.04], [-5.59, 4.1, 40.04], [-6.7, 5.7, 39.1], [-11.1, 5.7, 39.09], [-2.23, 5.69, 38.95], [-4.43, 4.1, 38.21], [-0.04, 4.1, 38.21], [-8.9, 4.11, 38.25], [-12.22, 5.7, 37.36], [-5.58, 5.7, 37.36], [-6.71, 0.9, 36.48], [-11.1, 0.91, 36.48], [-2.23, 0.91, 36.47], [-4.43, 5.7, 35.61], [-0.04, 5.7, 35.61], [-8.9, 5.7, 35.64], [-12.24, 4.1, 34.74], [-5.57, 4.1, 34.74], [-6.71, 5.69, 33.87], [-11.1, 5.7, 33.87], [-2.23, 5.7, 33.85], [-4.43, 4.1, 33.0], [-0.04, 4.11, 33.0], [-8.9, 4.21, 33.29], [-12.26, 5.71, 32.11], [-5.54, 5.7, 32.11], [-6.69, 0.92, 31.22], [-11.11, 0.92, 31.22], [-2.23, 0.93, 31.27], [-4.41, 5.67, 30.34], [-0.06, 5.68, 30.33], [-8.9, 5.7, 30.86], [-12.27, 4.09, 29.52], [-5.53, 4.09, 29.52], [-6.86, 5.68, 28.86], [-10.94, 5.68, 28.86], [-8.9, 3.81, 29.1]], "relaxed_positions_A": [[-6.67, 2.76, 7.5], [-8.89, 1.56, 6.63], [-8.89, 0.08, 9.07], [-6.67, 4.74, 9.23], [-6.67, 3.19, 11.4], [-8.89, 1.71, 11.4], [-8.89, 0.0, 13.62], [-6.67, 4.68, 13.62], [-6.67, 3.19, 15.84], [-8.89, 1.71, 15.84], [-8.89, 0.0, 18.06], [-6.67, 4.68, 18.06], [-6.67, 3.19, 20.28], [-8.89, 1.71, 20.28], [-8.89, 6.3, 22.44], [-6.57, 4.75, 22.39], [-6.61, 3.04, 24.38], [-8.89, 1.7, 24.58], [-8.9, 6.33, 26.72], [-6.61, 4.59, 26.48], [-2.23, 2.76, 7.5], [-4.45, 1.56, 6.63], [-4.44, 0.08, 9.07], [-2.22, 4.74, 9.23], [-2.22, 3.19, 11.4], [-4.44, 1.71, 11.4], [-4.44, 0.0, 13.62], [-2.22, 4.68, 13.62], [-2.22, 3.19, 15.84], [-4.44, 1.71, 15.84], [-4.44, 0.0, 18.06], [-2.22, 4.68, 18.06], [-2.22, 3.19, 20.28], [-4.44, 1.71, 20.28], [-4.31, 0.08, 22.61], [-2.23, 4.61, 22.6], [-2.23, 3.52, 25.12], [-4.33, 1.76, 24.92], [-4.47, 0.15, 27.29], [-2.23, 4.73, 27.69], [-11.11, 2.76, 7.5], [-0.0, 1.56, 6.63], [-13.33, 0.08, 9.07], [-11.11, 4.74, 9.23], [-11.11, 3.19, 11.4], [0.0, 1.71, 11.4], [0.0, 0.0, 13.62], [-11.11, 4.68, 13.62], [-11.11, 3.19, 15.84], [0.0, 1.71, 15.84], [0.0, 0.0, 18.06], [-11.11, 4.68, 18.06], [-11.11, 3.19, 20.28], [0.0, 1.71, 20.28], [-0.14, 0.08, 22.61], [-11.21, 4.75, 22.39], [-11.18, 3.04, 24.38], [-0.12, 1.76, 24.92], [0.0, 0.15, 27.29], [-11.19, 4.59, 26.48], [-2.23, 0.92, 41.4], [-4.39, 2.52, 40.71], [-0.07, 2.52, 40.71], [-12.21, 0.92, 40.07], [-5.58, 0.92, 40.07], [-6.7, 2.52, 39.13], [-11.1, 2.52, 39.12], [-2.23, 2.52, 38.98], [-4.42, 0.92, 38.24], [-0.04, 0.92, 38.24], [-8.9, 0.93, 38.28], [-12.22, 2.52, 37.39], [-5.58, 2.52, 37.39], [-6.7, 4.11, 36.51], [-11.09, 4.12, 36.51], [-2.23, 4.12, 36.5], [-4.43, 2.52, 35.64], [-0.04, 2.52, 35.64], [-8.9, 2.52, 35.67], [-12.23, 0.92, 34.77], [-5.57, 0.92, 34.77], [-6.7, 2.51, 33.9], [-11.1, 2.52, 33.9], [-2.23, 2.52, 33.88], [-4.43, 0.92, 33.01], [-0.03, 0.92, 33.01], [-8.9, 0.81, 33.31], [-12.28, 2.52, 32.14], [-5.52, 2.52, 32.14], [-6.7, 4.11, 31.3], [-11.1, 4.12, 31.3], [-2.23, 4.12, 31.32], [-4.4, 2.54, 30.4], [-0.07, 2.54, 30.4], [-8.9, 2.52, 31.48], [-12.36, 0.94, 29.32], [-5.43, 0.94, 29.32], [-6.6, 2.62, 28.68], [-11.2, 2.62, 28.68], [-8.9, 1.2, 29.13], [-2.23, 4.12, 41.4], [-4.39, 5.71, 40.71], [-0.07, 5.71, 40.71], [-12.21, 4.12, 40.07], [-5.58, 4.12, 40.07], [-6.7, 5.71, 39.13], [-11.1, 5.71, 39.12], [-2.23, 5.71, 38.98], [-4.42, 4.11, 38.24], [-0.04, 4.12, 38.24], [-8.9, 4.12, 38.28], [-12.22, 5.71, 37.39], [-5.58, 5.71, 37.39], [-6.7, 0.92, 36.51], [-11.09, 0.92, 36.51], [-2.23, 0.92, 36.5], [-4.43, 5.71, 35.64], [-0.04, 5.71, 35.64], [-8.9, 5.72, 35.67], [-12.23, 4.12, 34.77], [-5.57, 4.11, 34.77], [-6.7, 5.71, 33.9], [-11.1, 5.72, 33.9], [-2.23, 5.72, 33.88], [-4.43, 4.12, 33.02], [-0.04, 4.12, 33.02], [-8.9, 4.22, 33.34], [-12.26, 5.72, 32.13], [-5.54, 5.72, 32.13], [-6.67, 0.93, 31.22], [-11.13, 0.93, 31.22], [-2.23, 0.94, 31.31], [-4.41, 5.69, 30.36], [-0.06, 5.69, 30.36], [-8.9, 5.74, 30.96], [-12.3, 4.12, 29.54], [-5.5, 4.12, 29.54], [-6.85, 5.69, 28.9], [-10.95, 5.69, 28.89], [-8.9, 3.88, 29.2]], "largest_force_eV_per_A": 0.066}, "notes_on_the_results": {"warnings": ["r²SCAN inverts InGaSb₂'s bands, at least with spin–orbit coupling, so its shifts are those of its p and s levels at Γ, which were told apart once beforehand. Its edges are less sure for that.", "The Fermi level has reached r²SCAN's own conduction band, whose carriers hold it back, so the barriers are less sure. The edges are read just behind the relaxed atoms.", "A negative barrier's size isn't reliable, since the edges were corrected after the charge had settled, and the k-mesh misses the band's extremum. It means that there is little or no barrier, and that the other is about the gap.", "The joined cell has rearranged, moving an atom of Ga in Ti₂GaC by 1.4 Å, and another search could end elsewhere."]}, "run_times": ["structure search with the learned potential PET-MAD and D3 (140 atoms): 278 s on 16 vCPUs (AMD EPYC).", "r²SCAN+rVV10 potentials and edges of a bulk crystal in our DFT code (4 atoms): 4 s on 16 vCPUs (AMD EPYC).", "HSE06 band edges of a bulk crystal in our DFT code (4 atoms): 6 s on 16 vCPUs (AMD EPYC).", "r²SCAN+rVV10 relaxation of a slab in our DFT code, 5 runs (60 to 140 atoms): 111 to 725 s each on 16 vCPUs (AMD EPYC, Intel Xeon).", "r²SCAN+rVV10 single point of a slab in our DFT code, 2 runs (140 atoms): 267 to 412 s each on 60 vCPUs (AMD EPYC, Intel Xeon).", "r²SCAN+rVV10 single point of a slab in our DFT code, 3 runs (60 to 80 atoms): 103 to 147 s each on 16 vCPUs (AMD EPYC)."]}